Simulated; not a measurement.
{"property": "segregation of a dopant, solute or vacancy to a planar fault", "host": "AlP", "host_structure": "zinc-blende", "fault": "intrinsic stacking fault on (1 1 1)", "guest": "Se on a site of P, at a charge of +1", "series": ["Guests on sites of P at the intrinsic stacking fault on (1 1 1) in zinc-blende AlP"], "definition": "A segregation energy is that of the cell with the guest at a site, less that with it at the reference, 12.2 Å from the fault's middle. A negative one means that the fault binds the guest. The cell has a uniform background of opposite charge, and no free carriers. The record is for this charge alone, which needn't be the stable one. The fault is polar: in r²SCAN an electron's potential energy steps by +0.069 eV across it, as the height rises towards the cation face. So a positive guest lies 0.069 eV higher anywhere below the fault, until free carriers screen the step. Its energies are shifted to count from the crystal on the other side, with the repeated cell's own field taken out. Every method takes r²SCAN's step, so they agree more than they otherwise would. ", "method": "r²SCAN in VASP 6.6.1, with plane waves and PAW, in a fixed periodic cell of 192 sites, in which the faults lie 25 Å apart and the guest 13.4 Å from its images. The learned potential PET-MAD, which knows no charge, relaxed 24 starts, with the guest or its neighbours pushed off each site. r²SCAN relaxed every atom, from each ideal site, shaken and without symmetry. It took the PAW files P, Al and Se, and our own optimiser moved the atoms. Any Bader charges are critic2's, on VASP's grid, and any moments are within the PAW spheres. The plane waves had a cutoff of 350 eV, with Gaussian smearing of 0.01 eV, and energies are taken to zero width. The k-mesh was 2×2×1, shifted off Γ. Each final structure was run with and without spin, unless it had closed shells and a gap of over 0.4 eV, and the lower state kept. HSE06 and PBEsol repeated the main sites as single points on r²SCAN's structures, at 350 and 350 eV. The structures were scaled by 1.000 for PBEsol, which brings the pure host to that functional's own volume. HSE06 began from r²SCAN's spin, at the one k-point (¼, ¼, ¼) and with a coarser grid for the orbitals, and its energies add r²SCAN's change from those to its own mesh and grid. There is no spin–orbit coupling, and no vibration or temperature. Neighbours are listed out to 2.89 Å, or to 1.22 times the nearest one's distance if that is more. The clean fault's and the perfect crystal's values are from smaller cells, with their own meshes and cutoffs. VASP's warning BRMIX is harmless where it comes from starting a charged cell with neutral atoms' densities.", "known_errors": "No segregation energy has been checked against a measurement. Wider or longer cells moved ten guests' energies by 0.003 eV (3%) on average, and at most by 0.019. A search with about three times the starts, and harder shakes, changed one of 32 cases drawn at random by over 0.01 eV: an interstitial H, by 0.08. None of those guests had a lone pair. Any checks and tests that are quoted were made in another program, our DFT code, on like cells. On 33 cases in semiconductors, the two programs' segregation energies differed on average by 0.005 eV (2%) in r²SCAN and 0.004 (2%) in HSE06, and at most by 0.04 of 1.5 eV.", "segregation_energy_on_the_site_nearest_the_fault's_middle_eV": {"r2SCAN": 0.04, "HSE06": 0.044, "PBEsol": 0.045}, "agreement": "The methods agree on the sign. They span 0.005, or 12% of their mean size.", "lowest_site_near_the_fault": {"height_ang": 5.93, "segregation_energy_eV": {"r2SCAN": -0.003, "HSE06": -0.005, "PBEsol": -0.003}}, "sites": [{"height_ang": -0.4, "segregation_energy_eV": {"r2SCAN": 0.04, "HSE06": 0.044, "PBEsol": 0.045}, "r2SCAN": {"without_the_guest": {"stacking": "hexagonal", "neighbours_ang": "3 Al at 2.371, 1 Al at 2.377"}, "neighbours_ang": "4 Al at 2.520", "move_off_the_site_ang": 0.0, "bader_charge_e": -1.6, "gap_on_a_mesh_that_misses_the_band_edges_eV": 2.23}}, {"height_ang": 2.77, "segregation_energy_eV": {"r2SCAN": 0.004, "HSE06": 0.005, "PBEsol": 0.008}, "r2SCAN": {"without_the_guest": {"stacking": "hexagonal", "neighbours_ang": "3 Al at 2.369, 1 Al at 2.377"}, "neighbours_ang": "3 Al at 2.517, 1 Al at 2.528", "move_off_the_site_ang": 0.01, "bader_charge_e": -1.5, "gap_on_a_mesh_that_misses_the_band_edges_eV": 2.23}}, {"height_ang": -3.57, "segregation_energy_eV": {"r2SCAN": 0.068}, "r2SCAN": {"without_the_guest": {"stacking": "cubic", "neighbours_ang": "4 Al at 2.371"}, "neighbours_ang": "4 Al at 2.519", "move_off_the_site_ang": 0.0, "bader_charge_e": -1.6, "gap_on_a_mesh_that_misses_the_band_edges_eV": 2.14}}, {"height_ang": 5.93, "segregation_energy_eV": {"r2SCAN": -0.003, "HSE06": -0.005, "PBEsol": -0.003}, "r2SCAN": {"without_the_guest": {"stacking": "cubic", "neighbours_ang": "4 Al at 2.369"}, "neighbours_ang": "3 Al at 2.517, 1 Al at 2.522", "move_off_the_site_ang": 0.01, "bader_charge_e": -1.5, "gap_on_a_mesh_that_misses_the_band_edges_eV": 2.15}}, {"height_ang": -9.89, "segregation_energy_eV": {"r2SCAN": 0.069}, "r2SCAN": {"without_the_guest": {"stacking": "cubic", "neighbours_ang": "4 Al at 2.369"}, "neighbours_ang": "4 Al at 2.518", "move_off_the_site_ang": 0.0, "bader_charge_e": -1.5, "gap_on_a_mesh_that_misses_the_band_edges_eV": 2.03}}, {"height_ang": 12.25, "role": "the reference", "stands_at_eV": 0.0, "r2SCAN": {"without_the_guest": {"stacking": "cubic", "neighbours_ang": "4 Al at 2.369"}, "neighbours_ang": "4 Al at 2.518", "move_off_the_site_ang": 0.0, "bader_charge_e": -1.5, "gap_on_a_mesh_that_misses_the_band_edges_eV": 2.03}}], "clean_fault_r2SCAN": {"energy_mJ_per_m2": 22.9, "expansion_along_the_normal_ang": 0.022, "volume_for_each_site_ang3": 20.5}, "perfect_crystal_r2SCAN": {"space_group": "F-43m (216)", "unstrained_cell_to_which_the_indices_refer": {"a_ang": 5.472, "b_ang": 5.472, "c_ang": 5.472, "alpha": 90.0, "beta": 90.0, "gamma": 90.0}, "bulk_modulus_at_fixed_shape_and_sites_GPa": 91, "unstrained_gap_on_its_own_denser_mesh_eV": 1.92}, "structures_r2SCAN": {"about": "The atoms are those nearest the guest, in Å from it, with z along the fault's normal.", "cell_ang": [[11.608, -6.702, 0.0], [0.0, 13.404, 0.0], [0.0, 0.0, 25.297]], "at_a_height_of_-0.4_ang": ["Se 0.000 0.000 0.000", "Al -2.054 1.186 0.848", "Al 2.055 1.187 0.848", "Al 0.000 -2.373 0.848", "Al 0.000 0.000 -2.523", "P 1.931 3.368 -0.003", "P 3.882 -0.011 -0.003", "P -1.951 -3.356 -0.002", "P 1.951 -3.356 -0.003", "P -3.882 -0.010 -0.002", "P -1.932 3.368 -0.002", "P 0.000 -2.251 -3.173", "P -1.950 1.126 -3.173", "P 1.950 1.126 -3.174", "P 1.937 1.119 3.192", "P 0.000 -2.238 3.192", "P -1.938 1.119 3.192", "Al 0.000 0.000 3.976"], "at_the_reference": ["Se 0.000 0.000 0.000", "Al 2.054 -1.186 0.842", "Al -2.055 -1.186 0.842", "Al 0.000 0.000 -2.518", "Al 0.000 2.373 0.842", "P 1.949 3.357 -0.009", "P 3.882 0.009 -0.009", "P -1.933 -3.366 -0.009", "P 1.933 -3.366 -0.009", "P -3.882 0.009 -0.009", "P -1.949 3.357 -0.008", "P -1.933 -1.116 3.179", "P 1.949 1.125 -3.166", "P 0.000 2.232 3.179", "P 1.933 -1.116 3.179", "P 0.000 -2.251 -3.166", "P -1.949 1.126 -3.166"]}, "run_times": ["r²SCAN relaxation of the perfect crystal, in VASP (2 atoms): 87 s on 16 vCPUs (Intel Xeon).", "r²SCAN relaxation of a fault, with single points of it and of the perfect crystal, in VASP, 2 runs (16 to 28 atoms): 332 to 987 s each on 32 vCPUs (AMD EPYC, Intel Xeon).", "a search of a guest's sites and forms on the learned potential PET-MAD (192 atoms): 82 s on 16 vCPUs (AMD EPYC).", "r²SCAN runs of the wide cell without a guest, in VASP, 2 runs (192 atoms): 666 to 2,170 s each on 32 vCPUs (AMD EPYC).", "r²SCAN relaxation and single point of a guest at one site, in VASP, 6 runs (192 atoms): 1,377 to 1,998 s each on 32 vCPUs (AMD EPYC, Intel Xeon).", "HSE06 single points on r²SCAN's structures, in VASP, 4 runs (192 atoms): 1,105 to 1,860 s each on 32 vCPUs (AMD EPYC, Intel Xeon).", "PBEsol search for the perfect crystal's volume, in VASP (2 atoms): 7 s on 16 vCPUs (Intel Xeon).", "PBEsol single points on r²SCAN's structures, in VASP, 4 runs (192 atoms): 227 to 258 s each on 32 vCPUs (AMD EPYC, Intel Xeon)."]}